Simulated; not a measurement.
{"formula": "W3RhB3", "space_group": "Cmcm", "property": "orbital make-up of the electronic states", "method": {"name": "r²SCAN, with Löwdin's projections of the states", "program": "our DFT code", "known_error": "In our tests on 61 crystals, our DFT code and VASP agreed within 0.05 eV on a centre and 1 point on a share nine times in ten, but another choice of orbitals often changes a share by 10 to 60% of itself, and typically moves a centre by 0.1 eV, or by 0.3 for an early metal's d and 0.7 for a metal's p."}, "notes": ["Our DFT code projects the states on free atoms' orbitals, made orthogonal by Löwdin's method, and our own script averages over energy, so counts and shares are approximate.", "A shell's centre is the mean energy of the middle 80% of its filled states, over all its element's atoms, and its marks are the means around their 10% and 90% points. Its count includes its share of the bonds, so a formally empty shell has one too.", "Energies are from the Fermi level, and states are counted down to −12 eV, or −17 for W 5d and B 2p. A shell may have gaps between its marks, so its centre is a mean and needn't be a level. Weight in a distant band can pull a mark far out, and the centre too.", "Densities of states are of both spins, and are converged to about 5%, except beside narrow peaks and in dips. Those at the Fermi level are averaged over about 0.1 eV, so beside a steep edge they take in its tail.", "The rest of the states lies in shells that aren't named, such as most elements' outer s, or in no orbital, as between the atoms. Most metals' empty p shells aren't projected on, so their neighbours' counts and shares take in part of that weight.", "These states are calculated without spin–orbit coupling, which would split W 5d."], "values": {"filled_shells": {"W 5d": {"electrons_per_atom": 4.9, "centre_eV": -3.81, "lower_mark_eV": -7.9, "upper_mark_eV": -0.8}, "Rh 4d": {"electrons_per_atom": 8.1, "centre_eV": -3.99, "lower_mark_eV": -6.8, "upper_mark_eV": -1.0}, "B 2p": {"electrons_per_atom": 2.5, "centre_eV": -5.53, "lower_mark_eV": -9.4, "upper_mark_eV": -2.3}}, "states_at_the_fermi_level_per_eV_per_atom": 0.44, "mean_states_per_eV_per_atom_in_ranges_from_the_fermi_level": {"−1.5 to 0 eV": 0.41, "−0.3 to 0 eV": 0.47, "0 to 0.3 eV": 0.3, "0 to 1.5 eV": 0.37}, "shares_at_the_fermi_level_percent": {"W 5d": 65, "Rh 4d": 21, "B 2p": 9, "the rest": 4}, "states_at_the_fermi_level_per_eV_per_atom_of_its_element": {"W 5d": 0.66, "Rh 4d": 0.65, "B 2p": 0.093}}, "structure": {"cell": {"a": 3.195, "b": 8.636, "c": 11.079}, "sites": [["W", "4c", 0, 0.0011, 0.25], ["W", "8f", 0, 0.2858, 0.1136], ["Rh", "4a", 0, 0, 0], ["B", "4c", 0, 0.7103, 0.25], ["B", "8f", 0, 0.4066, 0.6111]], "relaxed_in": "r²SCAN", "starting_structure": "a guess, made by putting other elements into another crystal's structure, and relaxing or resizing it with learned potentials"}, "ground_state": {"method": "r²SCAN", "program": "our DFT code", "energy_above_hull_meV_per_atom": 11, "magnetic_order": "none"}, "notes_on_the_results": {"notes": ["Within 1.5 eV of the Fermi level the density of states, per eV and atom and averaged over about 0.1 eV, is highest (0.55) at the upper end of that range. Within 1.5 eV of the Fermi level it is lowest (0.26) at +0.30 eV."]}, "run_times": {"this_property": ["Our DFT code, r²SCAN single point with density of states (14 atoms, 576 k-points, 2,904-point k-mesh for the density of states): 41 s on 16 vCPUs (AMD EPYC)."]}}